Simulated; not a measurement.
{"reaction": "WO2Cl2 + CH3OH → WO2(CH3O)Cl + HCl", "what": "Protolysis in the gas: the CH3O of CH3OH takes the place of Cl on W, and that leaves with its H.", "about": "One reaction of two uncharged molecules in the gas. The first is a precursor for atomic layer or chemical vapour deposition, a fragment of one or the product of its earlier exchanges, and the other a co-reactant, etchant, by-product or radical that it may meet. Such reactions run where doses overlap, and are only analogues of those on a surface. The reaction was listed by rule, so the same pair may react faster in another way, and its molecules may never have been made. Each is taken as a monomer, though some, such as BH3 and many of Al's, dimerise. Formulas show which atoms are joined, and no multiple bonds.", "method": {"program": "PySCF 2.15.1, in Gaussian basis sets with density fitting. Elements beyond Kr have scalar-relativistic core potentials, and lighter ones no relativity.", "search": "The learned potential OrbMol-v2 searched each molecule's shapes, conformers and spins. It sought the path from random guesses with the bonds half made, and by drawing the free molecules together, and followed each saddle down on both sides. Isomers of one complex are taken to interconvert freely.", "structures": "The lowest few forms of each molecule and the lowest path's saddles were relaxed in ωB97X-D3(BJ), in def2-TZVP with def2-SVP on C and H. So were that path's intermediates, and the reactants' complex and the deepest one where the potential binds them by over 34 kJ/mol, in one whole spin. That functional also gave the harmonic vibrations (by finite differences), the dipoles, the Mayer bond orders and the Hirshfeld charges, whose free atoms are spherical, spin-restricted Hartree–Fock ones.", "energies": "Single points on those structures in def2-TZVPD, with no counterpoise correction. ωB97M-V is the main method, and each molecule has the spin that is lowest in it. Open shells are unrestricted, and so is a singlet saddle, pair's complex or molecule with a partly filled d shell, where ωB97X-D3(BJ) finds that lower. Those states were tested for stability only in that functional, from which the others start. The d⁰ molecules of Cr, Ru and Os were tested too, unless a doubt says otherwise, but are taken as open shells only where all four functionals prefer that by 8 kJ/mol or more, since exact exchange favours it. Other singlet molecules are restricted and untested. r²SCAN has no exact exchange, and usually puts barriers too low. Spin–orbit coupling is left out, but for the levels of free O, OH and halogen atoms, which are from separate first-order PBE0 runs in our DFT code.", "CCSD(T)": "On restricted Hartree–Fock orbitals with a frozen core, in def2-TZVPP, plus MP2's change on going to def2-QZVPP. It isn't extrapolated to a complete basis. Transition metals' outer s and p shells, and the d shells of Ga to Br and In to I, are correlated in these valence bases with no counterpoise correction, which overbinds their saddles and complexes (by up to 26 kJ/mol, or 39%, in a few tests in MP2).", "thermal_terms": "Ideal gases at 1 bar, of rigid rotors with unscaled harmonic vibrations, each in one conformer. The entropy of modes under about 100 cm⁻¹ is damped by Grimme's formula. All the methods share these terms.", "rates": "Transition-state theory from the free reactants over each saddle, with Eckart's tunnelling. That is in series with their meeting, as hard spheres 5 Å across, and with the products' parting, by detailed balance with such a meeting (or for a single product, with its falling apart at kT/h). They're forward rates, in the limit of high pressure, with any complex in a steady state. An error of 10 kJ/mol changes one eightfold at 300 °C. The shared entropies' error can be tenfold too, and isn't in the spread."}, "known_errors": ["Against measurements on small molecules, ωB97M-V missed three of our five marks. Its reaction enthalpies are off by 7 kJ/mol on average (8%) in 27 cases with no transition metal, which passed, and by 20 (24%) in 14 with one, which missed. Its 16 rates of abstraction are off threefold on average, which passed. Its 12 other rates are off twentyfold, and their changes between like cases by 106%, which missed. The worst are its only two of transition metals: Ti(NMe2)4 with NH3 is ten million times too slow, for no known reason, and Fe(CO)4 with H2, which changes spin, 20,000 times too fast. Its 20 activation energies are off by 7 kJ/mol (42%), which missed. In that order CCSD(T), which lacks that Ti case, is off by 6%, 16%, elevenfold, eightfold and 21%. Four more cases have no calculated rate. Nearly all the rates are of silanes and germanes, and none is of Mo, W, Ru, Rh or Ir, nor of an exchange between centres, a silylation, an addition to an oxo or a transfer of O.", "In 47 random cases with a rate, most of them small, a separate search from other random starts gave one over ten times higher in 1 (2%), by 300,000 times, and over ten times lower in 2.", "DFT refines only the potential's lowest saddle for a stage, unless that fails. "], "molecules": {"WO2Cl2": {"spin": "singlet", "reacting_bonds": ["W–Cl 2.25 Å, order 1.09"], "charges_e": ["W +0.78"], "dipole_D": 1.84, "symmetry_number": 2}, "CH3OH": {"spin": "singlet", "reacting_bonds": ["H–O 0.96 Å, order 0.98"], "dipole_D": 1.78, "symmetry_number": 1}, "WO2(CH3O)Cl": {"spin": "singlet", "reacting_bonds": ["W–O 1.85 Å, order 1.09"], "charges_e": ["W +0.84"], "dipole_D": 4.02, "symmetry_number": 1}, "HCl": {"spin": "singlet", "reacting_bonds": ["H–Cl 1.28 Å, order 0.99"], "dipole_D": 1.26, "symmetry_number": 1}}, "reaction_enthalpy_at_298_K_kJ_mol": {"ωB97M-V": -3.5, "PW6B95-D3(BJ)": -0.2, "PBE0-D3(BJ)": 1.6, "r²SCAN-D4": -2.1, "CCSD(T)": -2.8, "range": "5.1 kJ/mol, of values near zero", "signs": "too near zero to tell"}, "of_which_zero_point_kJ_mol": -10.3, "reaction_entropy_at_298_K_J_mol_K": -3.5, "ωB97M-V_reaction_free_energy_at_1_bar_kJ_mol": {"100 °C": -1.7, "200 °C": -0.6, "300 °C": 0.4, "400 °C": 1.4}, "paths": [{"whole_spin": "singlet", "tries": 192, "path": "The lowest found. A lower one may exist.", "stages": [{"saddle_between": "the reactants' complex and the products' complex, by descents in DFT", "imaginary_mode_cm-1": "643i", "enthalpy_over_the_free_reactants_at_298_K_kJ_mol": {"ωB97M-V": 18.3, "PW6B95-D3(BJ)": 22.2, "PBE0-D3(BJ)": 15.2, "r²SCAN-D4": 7.3, "CCSD(T)": 15.6, "range": "14.9 kJ/mol, 95% of their mean size", "signs": "agree"}, "of_which_zero_point_kJ_mol": -8.9, "entropy_at_298_K_J_mol_K": -160.0, "parting": ["W–Cl 2.74 Å, order 0.39", "H–O 1.32 Å, order 0.28"], "forming": ["W–O 1.98 Å, order 0.75", "H–Cl 1.45 Å, order 0.65"], "charge_on_the_first_reactants_atoms_e": -0.11, "structure_Å": "W 0.00 0.00 0.00; Cl -1.16 1.36 1.40; Cl -1.50 1.19 -1.96; O 1.43 0.75 -0.47; O 0.49 -1.25 1.04; C -0.13 -2.50 -1.80; H 0.10 -3.07 -0.89; H 0.79 -2.38 -2.40; H -0.90 -3.01 -2.39; O -0.63 -1.21 -1.43; H -1.18 -0.22 -2.11"}], "lowest_complexes_found": [{"what": "the reactants' complex", "enthalpy_over_the_free_reactants_at_298_K_kJ_mol": {"ωB97M-V": -53.7, "PW6B95-D3(BJ)": -48.2, "PBE0-D3(BJ)": -47.9, "r²SCAN-D4": -52.5, "range": "5.8 kJ/mol, 11% of their mean size", "signs": "agree"}, "entropy_at_298_K_J_mol_K": -157.1, "parting": ["W–Cl 2.34 Å, order 0.92", "H–O 0.97 Å, order 0.94"], "forming": ["W–O 2.25 Å, order 0.34", "H–Cl 2.57 Å, order 0.02"], "charge_on_the_first_reactants_atoms_e": -0.26}]}], "rates": {"°C": [100, 200, 300, 400], "log10_rate_constant_cm3_per_molecule_and_s": {"ωB97M-V": [-17.3, -16.7, -16.2, -15.9], "PW6B95-D3(BJ)": [-17.8, -17.1, -16.6, -16.2], "PBE0-D3(BJ)": [-16.9, -16.3, -15.9, -15.6], "r²SCAN-D4": [-15.7, -15.4, -15.2, -15.0], "CCSD(T)": [-16.9, -16.4, -16.0, -15.7], "range": [2.1, 1.7, 1.4, 1.2]}, "ωB97M-V_log10_chance_per_collision": [-7.9, -7.3, -6.9, -6.6], "ωB97M-V_limited_at_300_°C_by": "a saddle", "ωB97M-V_tunnelling_factor_at_the_highest_saddle": [1.3, 1.2, 1.1, 1.1]}, "run_times": ["search over shapes, conformers and spins, with the learned potential OrbMol-v2, 4 runs (2 to 9 atoms): 10 to 32 s each on 4 vCPUs (AMD EPYC, Intel Xeon).", "ωB97X-D3(BJ) relaxations and vibrations, and single points in four functionals, in PySCF, 2 runs (5 to 9 atoms): 180 to 335 s each on 8 vCPUs (AMD EPYC).", "ωB97X-D3(BJ) relaxations and vibrations, and single points in four functionals, in PySCF, 2 runs (2 to 6 atoms): 8 to 31 s each on 4 vCPUs (AMD EPYC).", "search for a reaction's path, with the learned potential OrbMol-v2, 2 runs (11 atoms): 163 to 661 s each on 16 vCPUs (AMD EPYC, Intel Xeon).", "ωB97X-D3(BJ) saddle search and vibrations, and single points in four functionals, in PySCF (11 atoms): 1,713 s on 8 vCPUs (AMD EPYC).", "ωB97X-D3(BJ) relaxation of a complex, its vibrations, and single points in four functionals, in PySCF (11 atoms): 659 s on 8 vCPUs (AMD EPYC).", "CCSD(T) in a triple-zeta basis, and MP2 in that and a quadruple-zeta one, in PySCF, 2 runs (9 to 11 atoms): 463 to 1,516 s each on 16 vCPUs (AMD EPYC, Intel Xeon).", "CCSD(T) in a triple-zeta basis, and MP2 in that and a quadruple-zeta one, in PySCF (5 atoms): 248 s on 8 vCPUs (AMD EPYC).", "CCSD(T) in a triple-zeta basis, and MP2 in that and a quadruple-zeta one, in PySCF, 2 runs (2 to 6 atoms): 4 to 21 s each on 4 vCPUs (AMD EPYC)."]}